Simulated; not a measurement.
{"formula": "BaCuF5", "space_group": "C2/m", "property": "Bader charges", "method": {"name": "r²SCAN, with Bader's analysis of the density", "program": "our DFT code", "known_error": "In our tests on over 100 crystals, our DFT code's and VASP's mean charges of an element differed by 0.01 e in the median, and by about 0.3 e at most, in perchlorates, where our DFT code's match a calculation with all the electrons."}, "notes": ["A Bader charge is not an oxidation state: in a salt it's usually smaller, and in an alloy it also counts how the atoms share the space.", "Our own script averages the atoms' charges, and gives any maximum of the density on a bond between two like atoms of a non-metal or metalloid to those atoms.", "The remaining notes are on the crystal's structure and ground state.", "r²SCAN can choose the wrong magnetic order, or give one to a crystal that really has none."], "caution": "The crystal's structure or ground state is in some doubt; see the notes after the results.", "structure": {"cell": {"a": 8.918, "b": 3.942, "c": 5.884, "beta": 113.29}, "sites": [["Ba", "2a", 0, 0, 0], ["Cu", "2d", 0, 0.5, 0.5], ["F", "2c", 0, 0, 0.5], ["F", "4i", 0.3372, 0, 0.1781], ["F", "4i", 0.3609, 0, 0.6664]], "relaxed_in": "r²SCAN", "starting_structure": "a guess, made by putting other elements into another crystal's structure, and relaxing or resizing it with learned potentials"}, "values": {"mean_charges_e": {"Ba": 1.75, "Cu": 1.73, "F": -0.7}, "mean_basin_volumes_Å3": {"Ba": 22.2, "Cu": 7.1, "F": 13.1}}, "ground_state": {"method": "r²SCAN", "program": "our DFT code", "energy_above_hull_meV_per_atom": 25, "magnetic_order": "antiferromagnetic"}, "notes_on_the_results": {"notes": ["The remaining notes are on the crystal's structure and ground state.", "The crystal's relaxation began in space group C2/c with 14 atoms in the primitive cell, and ended within 0.03 Å of the higher symmetry of space group C2/m.", "Without a U, the gap in r²SCAN of a compound with moments on an open d shell can be several times too narrow."]}, "run_times": {"this_property": ["Our DFT code, r²SCAN single point with Bader charges (28 atoms, 120 k-points, spin-polarised): 84 s on 16 vCPUs (AMD EPYC)."]}}